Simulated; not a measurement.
{"material": "amorphous Si₇₁Ta₂₉ oxynitride with 23% N", "family": "silicate, aluminate and oxynitride glasses", "design": {"Al": 0, "Mg": 0, "Sr": 0, "La": 0, "Y": 0, "Sc": 0, "Ta": 29, "Ti": 0, "nitrogen": 23}, "nominal_atomic_percent": {"Si": 24.28, "Ta": 9.92, "O": 50.66, "N": 15.13}, "method": "One small cell of this glass, which a learned potential quenched from the melt. r²SCAN in the DFT code relaxed the atoms without spin, in a cell whose volume the potential had set, and HSE06 was run on the result. A gap lies between a cell's highest filled and lowest empty levels at Γ, so tail and defect states count. The formation energy is from the elements' crystals and O₂ and N₂ molecules, with no correction. The quench is many orders of magnitude faster than any real melt's, and the glass has no hydrogen or pores, so a deposited film may be denser or lighter. This composition may crystallise, unmix or lose nitrogen when it is really melted.", "check_against_measurements": "None of these values has been checked against measurements.", "atoms_in_the_cell": {"N": 12, "O": 42, "Si": 20, "Ta": 8}, "shows_crystalline_order": false, "formation_energy_ev_per_atom": -2.437, "r2scan_gap_ev": 3.217, "hse06_gap_ev": 4.187, "relaxation": {"converged": true, "steps": 9, "energy_change_ev": -0.306, "largest_force_left_ev_per_angstrom": 0.049}, "structure_from_the_learned_potential": {"cubic_cell_side_angstrom": 10.591, "positions_angstrom": {"N": [[7.825, 3.509, 9.939], [1.059, 1.168, 5.754], [8.724, 7.352, 6.486], [4.154, 0.637, 1.622], [7.315, 6.215, 9.164], [0.754, 1.379, 8.498], [5.98, 6.442, 6.595], [6.664, 5.457, 1.159], [8.347, 8.959, 8.857], [5.89, 6.619, 3.765], [8.713, 0.704, 9.699], [3.226, 2.353, 6.929]], "O": [[0.955, 4.529, 0.488], [4.838, 8.592, 2.22], [0.063, 6.655, 2.166], [5.433, 1.038, 5.824], [1.747, 6.02, 3.97], [0.154, 8.012, 4.639], [1.766, 4.034, 8.539], [9.343, 1.059, 3.816], [2.771, 10.338, 7.403], [1.84, 0.772, 3.017], [9.249, 4.899, 7.893], [2.124, 8.193, 2.809], [3.713, 9.017, 10.576], [4.143, 10.228, 4.09], [4.94, 2.852, 0.132], [7.691, 2.028, 1.338], [5.553, 8.772, 8.192], [10.367, 5.357, 5.605], [8.565, 9.193, 4.337], [5.911, 3.811, 2.783], [2.268, 4.673, 6.043], [6.775, 4.061, 7.57], [0.468, 6.829, 7.717], [0.79, 3.537, 4.051], [0.999, 6.978, 10.329], [2.733, 7.881, 8.475], [6.038, 8.929, 5.457], [3.782, 2.156, 4.098], [8.639, 10.137, 1.815], [2.465, 2.175, 0.232], [6.733, 0.219, 3.665], [9.259, 5.729, 0.279], [0.541, 9.146, 9.085], [4.2, 4.774, 7.831], [3.9, 7.53, 5.044], [4.167, 0.662, 9.465], [9.812, 9.806, 6.579], [4.097, 5.72, 2.189], [10.166, 2.404, 0.397], [6.126, 9.989, 0.342], [5.128, 3.78, 5.647], [7.836, 7.859, 0.754]], "Si": [[1.201, 7.651, 8.894], [3.952, 1.56, 0.191], [7.826, 4.618, 8.656], [0.885, 7.3, 3.389], [8.302, 10.457, 3.369], [2.871, 3.972, 7.361], [5.545, 7.332, 5.244], [1.143, 4.852, 4.936], [8.637, 2.151, 10.569], [7.761, 6.351, 0.239], [1.954, 1.167, 7.183], [9.827, 6.102, 6.944], [5.624, 10.369, 4.787], [3.465, 0.828, 3.185], [9.468, 8.579, 5.52], [5.527, 4.821, 6.868], [4.395, 2.313, 5.628], [5.717, 5.439, 2.609], [4.698, 9.696, 1.073], [0.208, 5.938, 0.689]], "Ta": [[3.808, 7.327, 3.157], [6.5, 3.477, 0.943], [3.87, 9.43, 8.696], [1.062, 2.907, 9.918], [7.184, 7.67, 7.864], [7.919, 9.658, 0.083], [0.546, 1.643, 4.11], [9.943, 10.392, 8.402]]}}, "structure_relaxed_by_dft": {"cubic_cell_side_angstrom": 10.591, "positions_angstrom": {"N": [[7.83, 3.514, 9.934], [1.045, 1.18, 5.718], [8.75, 7.351, 6.518], [4.128, 0.619, 1.599], [7.321, 6.206, 9.133], [0.767, 1.38, 8.476], [5.985, 6.407, 6.577], [6.715, 5.401, 1.157], [8.289, 8.899, 8.894], [5.834, 6.614, 3.736], [8.711, 0.666, 9.707], [3.214, 2.356, 6.905]], "O": [[0.977, 4.601, 0.512], [4.814, 8.559, 2.187], [0.015, 6.675, 2.227], [5.414, 0.991, 5.84], [1.781, 6.057, 3.953], [0.167, 8.04, 4.674], [1.759, 4.041, 8.501], [9.356, 1.06, 3.796], [2.758, 10.34, 7.35], [1.851, 0.807, 3.003], [9.231, 4.844, 7.858], [2.101, 8.221, 2.796], [3.681, 8.994, 10.535], [4.155, 10.207, 4.068], [4.994, 2.795, 0.107], [7.766, 2.009, 1.324], [5.498, 8.777, 8.164], [10.431, 5.402, 5.639], [8.563, 9.201, 4.394], [5.843, 3.809, 2.753], [2.339, 4.72, 6.023], [6.76, 4.012, 7.558], [0.427, 6.769, 7.859], [0.813, 3.577, 4.061], [1.054, 7.058, 10.437], [2.7, 7.88, 8.459], [6.037, 8.896, 5.454], [3.787, 2.13, 4.107], [8.623, 10.071, 1.857], [2.494, 2.248, 0.263], [6.748, 0.216, 3.695], [9.294, 5.797, 0.237], [0.536, 9.166, 9.137], [4.219, 4.752, 7.838], [3.896, 7.526, 5.028], [4.092, 0.654, 9.434], [9.823, 9.81, 6.63], [4.107, 5.731, 2.139], [10.19, 2.439, 0.32], [6.07, 10.014, 0.303], [5.134, 3.748, 5.644], [7.744, 7.849, 0.75]], "Si": [[1.187, 7.662, 8.957], [3.958, 1.552, 0.163], [7.808, 4.592, 8.625], [0.892, 7.342, 3.411], [8.32, 10.456, 3.405], [2.892, 3.981, 7.345], [5.535, 7.296, 5.235], [1.192, 4.885, 4.938], [8.659, 2.149, 10.513], [7.761, 6.337, 0.223], [1.952, 1.168, 7.151], [9.833, 6.087, 6.982], [5.624, 10.339, 4.79], [3.47, 0.811, 3.188], [9.477, 8.586, 5.561], [5.533, 4.799, 6.855], [4.41, 2.286, 5.631], [5.719, 5.455, 2.568], [4.645, 9.664, 1.049], [0.211, 6.014, 0.739]], "Ta": [[3.785, 7.293, 3.15], [6.518, 3.398, 1.008], [3.83, 9.418, 8.656], [1.111, 3.029, 9.966], [7.194, 7.697, 7.871], [7.867, 9.646, 0.122], [0.556, 1.682, 4.091], [10.006, 10.457, 8.417]]}}, "run_times": ["a learned potential's quench at 7 K/ps in LAMMPS, 4 melts to a run, 4 runs (398 to 400 atoms): 4,674 to 5,111 s each on 4 vCPUs (AMD EPYC).", "a learned potential's quench of 6 small cells in LAMMPS (79 atoms): 281 s on 4 vCPUs (AMD EPYC).", "r²SCAN relaxation, 6 runs (79 to 82 atoms): 48 to 89 s each on 16 vCPUs (Intel Xeon).", "r²SCAN single point, 6 runs (79 to 82 atoms): 6 to 19 s each on 16 vCPUs (Intel Xeon).", "HSE06 single point, 6 runs (79 to 82 atoms): 18 to 42 s each on 16 vCPUs (Intel Xeon)."]}